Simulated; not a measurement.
{"material": "F-43m SiGe(110) on F-43m AlP(110)", "family": "junctions of semiconductors and insulators", "design": {"substrate": "AlP", "film": "SiGe", "fit": 1}, "method": "One abrupt interface between two stoichiometric slabs in vacuum, at 0 K, with the film strained to the substrate. Indices are on the axes of each space group's standard setting. Each crystal was relaxed beforehand in r²SCAN+rVV10 in VASP. The learned potential PET-MAD ranked its faces and endings, and with D3 chose the arrangement, and but for magnetic metals and some other magnets set the film's thinning and inner displacements and each slab's far face, which DFT holds as they are. r²SCAN+rVV10 in our DFT code (PAW, 480 eV, dipole correction) relaxed up to 6 Å on each side of the interface, and the same atoms of each slab alone, for up to three pairs of endings. The values are those of the pair with the highest work of separation less the cost of its two cuts, which is the potential's less what the bare slabs gain in DFT. Band edges are those of the unstrained bulk crystals in HSE06, plus any spin–orbit shift from r²SCAN in VASP, lined up by the atoms' potentials in each slab's middle, and followed to the interface along any field there.", "check_against_measurements": {"summary": "The valence offsets were compared with published measurements on 103 pairs, whatever face was measured, and the conduction offsets on 40, many of them derived from measured gaps. They were 0.91 and 0.93 eV off (root mean square). Half of the valence offsets were within 0.38 eV, but 19 missed by over 1 eV, and the worst by 3.9 eV. Sorted afterwards, those with a face that is said to be made neutral by a partly filled plane, or with a warning of a field, did no better than predicting no change, and those with a gap of over 6 eV were about 1.2 eV off. The work and the dipole are unchecked. About a fifth of the library was added after this comparison: most of its magnets, ordered alloys and semimetals, every crystal of over 24 atoms, and those with Pr, Nd or a noble gas.", "properties": {"valence offset": {"bar": "missed, with a mean error in a change of 0.92 eV, against a bar of 0.35 and 1.76 for predicting no change", "least_change_taken_as_resolved": "0.95 eV"}, "conduction offset": {"bar": "missed, with a mean error in a change of 0.70 eV, against a bar of 0.35 and 1.42 for predicting no change", "least_change_taken_as_resolved": "0.95 eV"}}}, "known_limit": "Our DFT code often warns that a k-mesh, which is shifted off Γ, lacks the crystal's symmetry. For 107 bulk crystals with that warning, the HSE06 gaps were within 0.1 eV of VASP's. Its effect on the slabs is untested.", "warnings": ["Nothing tests how far the two crystals would react in time, or whether this interface could be grown. Other faces, endings or oxygen contents can give very different values."], "caution": "Some of these results are doubtful; see the notes after them.", "substrate": {"formula": "AlP", "space_group": "F-43m", "lattice_lengths_A": [5.464, 5.464, 5.464], "face": "(110)", "cells_in_the_ending": 1, "outer_planes_before_relaxing": "AlP, AlP at 1.9 Å", "on_the_relaxed_bare_face": "each element's outermost atom lies at a depth of 0.0 Å for P and 0.6 Å for Al", "hse06_gap_eV": 2.27, "r2scan_rvv10_gap_without_spin_orbit_coupling_eV": 1.86, "spin_orbit_coupling_included": false, "bare_ionisation_energy_eV": 6.29, "bare_electron_affinity_eV": 4.02}, "film": {"formula": "SiGe", "space_group": "F-43m", "lattice_lengths_A": [5.53, 5.53, 5.53], "face": "(110)", "cells_in_the_ending": 1, "outer_planes_before_relaxing": "SiGe, SiGe at 2.0 Å", "on_the_relaxed_bare_face": "each element's outermost atom lies at a depth of 0.0 Å for Ge and 0.8 Å for Si", "note": "The lattice lengths are the unstrained crystal's, and the bare levels the strained film's.", "hse06_gap_eV": 1.01, "r2scan_rvv10_gap_without_spin_orbit_coupling_eV": 0.72, "spin_orbit_coupling_included": true, "bare_ionisation_energy_eV": 5.09, "bare_electron_affinity_eV": 4.08}, "fit": "1 cell of SiGe(110) on 1 of AlP(110), with [1-10] along [1-10], in 21.1 Å² and 46 atoms; the film is strained by −1.2% and −1.2% in the plane and +0.8% along its normal", "values": {"valence_offset_eV": 1.65, "conduction_offset_eV": 0.39, "work_of_separation_J_per_m2": 2.57, "shortest_distance_across_A": 2.29, "interface_dipole_eV": 0.45, "alignment": "staggered (type II), with the lower conduction edge in AlP and the higher valence edge in SiGe"}, "standard_errors": {}, "definitions": {"valence_offset_eV": "The film's valence edge less the substrate's.", "conduction_offset_eV": "The film's conduction edge less the substrate's.", "work_of_separation_J_per_m2": "The energy to part the interface into two relaxed slabs, with the film still strained.", "shortest_distance_across_A": "The shortest distance between an atom of the substrate and one of the film.", "interface_dipole_eV": "How far joining raises the film's levels against the substrate's, from where a common vacuum level puts them."}, "search": ["the learned potential PET-MAD, with D3's dispersion, relaxed 32 placings, and has a work of separation of 2.51 J/m² for this one", "AlP ends, before relaxing and in one cell of its face, in AlP, AlP at 1.9 Å", "SiGe ends, before relaxing and in one cell of its face, in SiGe, SiGe at 2.0 Å", "the far face of SiGe, away from the interface, is capped with hydrogen, which the count of atoms includes"], "other_endings": [], "bonding": "shortest distance across 2.29 Å (Si–P, the film's atom first); contacts within 1.17 times their covalent radii and 0.7 Å of both atoms' shortest: Si–P 4.7 per nm² at 2.29 Å, Ge–Al 4.7 per nm² at 2.45 Å", "structure": {"cell_A": [[3.863, 0.0, 0.0], [0.0, 5.464, 0.0], [0.0, 0.0, 56.0]], "symbols": "Al P Al P Al P Al P Al P Al P Al P Al P Al P Al P Ge Si Ge Si Ge Si Ge Si Ge Si Ge Si Ge Si Ge Si Ge Si Ge Si Ge Si Ge Si H H", "substrate_atoms": 20, "positions_from_the_learned_potential_A": [[1.93, 2.33, 7.43], [3.86, 1.22, 6.82], [3.86, 0.0, 8.84], [1.93, 4.1, 8.94], [1.93, 2.72, 10.87], [0.0, 1.34, 10.84], [0.0, 0.0, 12.78], [1.93, 4.1, 12.78], [1.93, 2.73, 14.71], [0.0, 1.37, 14.71], [0.0, 0.0, 16.65], [1.93, 4.1, 16.65], [1.93, 2.73, 18.58], [0.0, 1.37, 18.58], [0.0, 5.46, 20.48], [1.93, 4.1, 20.52], [1.93, 2.72, 22.43], [3.86, 1.36, 22.41], [3.86, 0.04, 24.35], [1.93, 4.12, 24.37], [1.93, 4.37, 47.95], [3.86, 0.26, 47.96], [3.86, 1.61, 46.0], [1.93, 3.0, 46.01], [1.93, 4.34, 44.03], [3.86, 0.26, 44.04], [3.85, 1.61, 42.07], [1.92, 2.99, 42.07], [1.92, 4.34, 40.09], [3.86, 0.26, 40.09], [3.85, 1.61, 38.12], [1.92, 2.99, 38.12], [1.92, 4.34, 36.15], [3.86, 0.26, 36.15], [3.85, 1.61, 34.18], [1.92, 2.99, 34.18], [1.92, 4.34, 32.21], [3.86, 0.26, 32.21], [3.86, 1.62, 30.25], [1.93, 3.0, 30.23], [1.93, 4.35, 28.25], [3.86, 0.28, 28.28], [3.86, 1.56, 26.29], [1.93, 2.93, 26.3], [1.93, 3.45, 49.18], [3.86, 1.16, 49.15]], "relaxed_positions_A": [[1.93, 2.33, 7.43], [3.86, 1.22, 6.82], [3.86, 0.0, 8.84], [1.93, 4.1, 8.94], [1.93, 2.72, 10.87], [0.0, 1.34, 10.84], [0.0, 0.0, 12.78], [1.93, 4.1, 12.78], [1.93, 2.73, 14.71], [0.0, 1.37, 14.71], [0.0, 0.0, 16.65], [1.93, 4.1, 16.65], [1.93, 2.73, 18.58], [0.0, 1.37, 18.58], [-0.0, 5.46, 20.5], [1.93, 4.09, 20.52], [1.93, 2.72, 22.45], [3.86, 1.36, 22.42], [3.86, 0.04, 24.38], [1.93, 4.12, 24.38], [1.93, 4.37, 47.96], [3.86, 0.26, 47.98], [3.86, 1.61, 46.02], [1.93, 3.0, 46.02], [1.93, 4.34, 44.05], [3.86, 0.26, 44.05], [3.86, 1.61, 42.08], [1.93, 2.99, 42.08], [1.93, 4.34, 40.11], [3.86, 0.26, 40.11], [3.86, 1.61, 38.14], [1.93, 2.99, 38.14], [1.93, 4.34, 36.17], [3.86, 0.26, 36.17], [3.86, 1.61, 34.2], [1.93, 2.99, 34.2], [1.93, 4.34, 32.23], [3.86, 0.26, 32.23], [3.86, 1.61, 30.27], [1.93, 2.99, 30.25], [1.93, 4.35, 28.27], [3.86, 0.27, 28.31], [3.86, 1.55, 26.31], [1.93, 2.94, 26.33], [1.93, 3.45, 49.2], [3.87, 1.16, 49.17]], "largest_force_eV_per_A": 0.036}, "notes_on_the_results": {"warnings": ["Alone, the slab of SiGe has states deep in its gap, as a face that isn't fully reconstructed does. Its bare levels, the dipole and the work may therefore be far from a real surface's, and so may the line-up where the crystals hardly bond."]}, "run_times": ["structure search with the learned potential PET-MAD and D3 (46 atoms): 128 s on 16 vCPUs (AMD EPYC).", "r²SCAN+rVV10 potentials and edges of a bulk crystal in our DFT code, 2 runs (2 atoms): 3 to 12 s each on 16 vCPUs (AMD EPYC).", "HSE06 band edges of a bulk crystal in our DFT code, 2 runs (2 atoms): 4 s each on 16 vCPUs (AMD EPYC).", "r²SCAN+rVV10 relaxation of a slab in our DFT code, 3 runs (20 to 46 atoms): 25 to 69 s each on 16 vCPUs (AMD EPYC, Intel Xeon).", "r²SCAN+rVV10 single point of a slab in our DFT code, 3 runs (20 to 46 atoms): 10 to 22 s each on 16 vCPUs (AMD EPYC)."]}